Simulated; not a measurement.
{"formula": "Y6Ir5Al7", "space_group": "P6_3/mcm", "property": "orbital make-up of the electronic states", "method": {"name": "r²SCAN, with Löwdin's projections of the states", "program": "our DFT code", "known_error": "In our tests on 61 crystals, our DFT code and VASP agreed within 0.05 eV on a centre and 1 point on a share nine times in ten, but another choice of orbitals often changes a share by 10 to 60% of itself, and typically moves a centre by 0.1 eV, or by 0.3 for an early metal's d and 0.7 for a metal's p."}, "notes": ["Our DFT code projects the states on free atoms' orbitals, made orthogonal by Löwdin's method, and our own script averages over energy, so counts and shares are approximate.", "A shell's centre is the mean energy of the middle 80% of its filled states, over all its element's atoms, and its marks are the means around their 10% and 90% points. Its count includes its share of the bonds, so a formally empty shell has one too.", "Energies are from the Fermi level, and states are counted down to −12 eV, or −17 for Y 4d and Al 3p. A shell may have gaps between its marks, so its centre is a mean and needn't be a level. Weight in a distant band can pull a mark far out, and the centre too.", "Densities of states are of both spins, and are converged to about 5%, except beside narrow peaks and in dips. Those at the Fermi level are averaged over about 0.1 eV, so beside a steep edge they take in its tail.", "The rest of the states lies in shells that aren't named, such as most elements' outer s, or in no orbital, as between the atoms. Most metals' empty p shells aren't projected on, so their neighbours' counts and shares take in part of that weight.", "The d shell of Y is wide enough to take in part of the neighbours' states, so its weight in the filled states and at the Fermi level can be too high.", "These states are calculated without spin–orbit coupling, which would split Ir 5d."], "structure": {"cell": {"a": 9.468, "c": 8.526}, "sites": [["Y", "12k", 0.3263, 0, 0.0566], ["Ir", "4d", "1/3", "2/3", 0], ["Ir", "6g", 0.8251, 0, 0.25], ["Al", "2b", 0, 0, 0], ["Al", "12j", 0.1701, 0.6716, 0.25]], "relaxed_in": "r²SCAN", "starting_structure": "a guess, made by putting other elements into another crystal's structure, and relaxing or resizing it with learned potentials"}, "values": {"filled_shells": {"Y 4d": {"electrons_per_atom": 2.1, "centre_eV": -2.33, "lower_mark_eV": -5.5, "upper_mark_eV": -0.3}, "Ir 5d": {"electrons_per_atom": 8.0, "centre_eV": -2.76, "lower_mark_eV": -4.4, "upper_mark_eV": -1.3}, "Al 3p": {"electrons_per_atom": 2.3, "centre_eV": -2.96, "lower_mark_eV": -6.4, "upper_mark_eV": -0.4}}, "states_at_the_fermi_level_per_eV_per_atom": 0.46, "mean_states_per_eV_per_atom_in_ranges_from_the_fermi_level": {"−1.5 to 0 eV": 0.6, "−0.3 to 0 eV": 0.59, "0 to 0.3 eV": 0.37, "0 to 1.5 eV": 0.51}, "shares_at_the_fermi_level_percent": {"Y 4d": 40, "Al 3p": 31, "Ir 5d": 17, "the rest": 12}, "states_at_the_fermi_level_per_eV_per_atom_of_its_element": {"Y 4d": 0.55, "Ir 5d": 0.28, "Al 3p": 0.37}}, "ground_state": {"method": "r²SCAN", "program": "our DFT code", "energy_above_hull_meV_per_atom": 0, "magnetic_order": "none"}, "notes_on_the_results": {"notes": ["Within 1.5 eV of the Fermi level the density of states, per eV and atom and averaged over about 0.1 eV, is highest (1.07) at +1.45 eV. Within 1.5 eV of the Fermi level it is lowest (0.24) at +0.35 eV."]}, "run_times": {"this_property": ["Our DFT code, r²SCAN single point with density of states (36 atoms, 100 k-points, 8×8×8 k-mesh for the density of states): 91 s on 16 vCPUs (Intel Xeon)."]}}